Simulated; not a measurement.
{"formula": "Y2RhIrGa2", "space_group": "Pmc2_1", "property": "plasma frequency and Fermi velocity", "method": {"name": "r²SCAN", "program": "The DFT code and BoltzTraP2 26.3.1", "known_error": "In our tests on 28 metals, its plasma frequencies missed the measured ones by 13% in the median and were mostly too high, most of all in the magnets Fe and FeSn, at 1.7 and 2.6 times the measured."}, "notes": ["BoltzTraP2 interpolated the bands from 1029 irreducible k-points. The sums over the Fermi surface are at 300 K, without spin–orbit coupling. The plasma frequency is Drude's, unscreened. All electrons are taken to have one mean free path λ, which isn't calculated. Correlations that make electrons heavier are left out."], "values": {"plasma_frequency_eV": 2.84, "rms_fermi_velocity_1e5_m_per_s": 2.96, "resistivity_times_mean_free_path_1e-16_ohm_m2": 19.6, "lowest_plasma_frequency_eV": 2.46, "highest_plasma_frequency_eV": 3.34, "resistivity_times_mean_free_path_along_best_axis_1e-16_ohm_m2": 15.2, "resistivity_times_mean_free_path_along_worst_axis_1e-16_ohm_m2": 25.3}, "structure": {"cell": {"a": 4.467, "b": 7.214, "c": 7.065}, "sites": [["Y", "2a", 0, 0.0561, 0], ["Y", "2b", 0.5, 0.4443, 0.0288], ["Rh", "2a", 0, 0.3154, 0.6745], ["Ir", "2b", 0.5, 0.1832, 0.3503], ["Ga", "2a", 0, 0.3539, 0.3152], ["Ga", "2b", 0.5, 0.1451, 0.71]], "relaxed_in": "r²SCAN", "starting_structure": "a guess, made by putting other elements into another crystal's structure, and relaxing or resizing it with learned potentials"}, "ground_state": {"method": "r²SCAN", "program": "dft", "energy_above_hull_meV_per_atom": 0, "magnetic_order": "none"}, "notes_on_the_results": {"notes": ["The plasma frequency is 3.34 eV along a, 2.66 along b and 2.46 along c, with a root mean square of 2.84. On their own k-mesh, these sums have 0.67 states per eV and atom at the Fermi level.", "The resistivity times λ is 15.2 × 10⁻¹⁶ Ω m² along a, 20.8 along b and 25.3 along c, with a harmonic mean of 19.6."]}, "run_times": {"this_property": ["r²SCAN single point with band energies, 7 runs (12 atoms, 192 k-points): from 15 s (bands at 69 k-points) to 61 s (bands at 1,029 k-points) on 16 vCPUs (AMD EPYC), summing to 4.2 min.", "BoltzTraP2, band interpolation and Boltzmann transport, 4 runs (12 atoms, 7 bands): from 2 s (69 irreducible k-points) to 7 s (1,029 irreducible k-points) on 4 vCPUs (Intel Xeon), summing to 15 s.", "Together these used 69 vCPU-minutes."]}}